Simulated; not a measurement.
{"material": "amorphous Al₅₃Si₄₂Ti₅ oxide", "family": "silicate, aluminate and oxynitride glasses", "design": {"Al": 53, "Mg": 0, "Sr": 0, "La": 0, "Y": 0, "Sc": 0, "Ta": 0, "Ti": 5, "nitrogen": 0}, "nominal_atomic_percent": {"Al": 19.38, "Si": 15.36, "Ti": 1.83, "O": 63.44}, "method": "One small cell of this glass, which a learned potential quenched from the melt. r²SCAN in the DFT code relaxed the atoms without spin, in a cell whose volume the potential had set, and HSE06 was run on the result. A gap lies between a cell's highest filled and lowest empty levels at Γ, so tail and defect states count. The formation energy is from the elements' crystals and O₂ and N₂ molecules, with no correction. The quench is many orders of magnitude faster than any real melt's, and the glass has no hydrogen or pores, so a deposited film may be denser or lighter. This composition may crystallise or unmix when it is really melted.", "check_against_measurements": "None of these values has been checked against measurements.", "atoms_in_the_cell": {"Al": 16, "O": 52, "Si": 12, "Ti": 2}, "shows_crystalline_order": false, "formation_energy_ev_per_atom": -3.009, "r2scan_gap_ev": 2.846, "hse06_gap_ev": 4.262, "relaxation": {"converged": true, "steps": 6, "energy_change_ev": -0.111, "largest_force_left_ev_per_angstrom": 0.047}, "structure_from_the_learned_potential": {"cubic_cell_side_angstrom": 10.285, "positions_angstrom": {"Al": [[4.518, 8.434, 5.529], [6.865, 0.501, 2.818], [1.298, 1.923, 2.279], [9.513, 1.507, 4.1], [0.358, 4.444, 3.897], [7.297, 10.209, 5.806], [5.384, 5.716, 4.043], [10.005, 1.442, 9.901], [8.356, 9.171, 8.571], [1.606, 5.549, 7.106], [2.987, 7.73, 8.377], [1.486, 9.781, 3.777], [3.193, 2.739, 6.763], [4.962, 9.105, 8.845], [6.536, 2.688, 7.409], [7.999, 5.076, 5.785]], "O": [[7.997, 0.299, 4.248], [0.721, 0.102, 7.99], [1.378, 7.161, 8.484], [6.783, 2.399, 9.115], [3.956, 6.878, 4.709], [4.824, 3.636, 7.291], [9.679, 4.63, 5.35], [10.188, 5.988, 0.205], [5.776, 0.034, 9.773], [3.415, 5.774, 1.126], [1.546, 6.532, 5.681], [4.42, 4.599, 3.142], [3.595, 2.08, 5.23], [2.623, 0.821, 3.083], [6.541, 4.878, 4.945], [9.837, 1.655, 5.967], [4.191, 8.427, 7.244], [6.726, 8.457, 8.25], [0.611, 2.75, 3.747], [9.941, 2.574, 8.581], [5.988, 6.871, 0.98], [0.817, 9.745, 5.414], [0.206, 0.46, 2.962], [6.455, 1.162, 6.615], [10.259, 5.307, 7.912], [5.1, 5.085, 9.499], [1.372, 0.926, 10.252], [8.466, 0.357, 9.621], [8.396, 7.133, 1.827], [2.909, 1.645, 8.067], [1.958, 5.393, 3.424], [5.339, 1.066, 3.408], [9.191, 7.767, 8.951], [1.855, 8.089, 3.484], [3.761, 9.744, 4.768], [6.837, 9.239, 2.031], [8.263, 2.65, 3.473], [4.268, 7.555, 9.626], [6.329, 8.608, 5.783], [3.055, 9.494, 9.055], [7.92, 4.651, 0.811], [8.104, 6.711, 6.485], [9.656, 4.88, 2.533], [5.697, 6.249, 7.197], [7.956, 3.729, 7.0], [3.261, 5.814, 7.759], [6.236, 7.112, 3.481], [8.752, 9.762, 6.89], [1.706, 3.786, 6.741], [2.353, 3.325, 1.797], [7.198, 1.562, 1.304], [9.915, 2.329, 1.142]], "Si": [[10.257, 0.164, 6.549], [6.935, 1.099, 10.006], [2.309, 6.815, 4.318], [2.116, 0.509, 8.856], [3.076, 4.648, 2.291], [4.745, 5.16, 7.924], [6.861, 7.651, 2.122], [4.699, 6.279, 0.259], [3.925, 0.963, 4.136], [6.765, 7.431, 6.927], [9.036, 5.754, 1.32], [10.232, 6.58, 8.988]], "Ti": [[9.905, 3.449, 7.076], [8.398, 3.134, 1.786]]}}, "structure_relaxed_by_dft": {"cubic_cell_side_angstrom": 10.285, "positions_angstrom": {"Al": [[4.537, 8.425, 5.526], [6.829, 0.498, 2.818], [1.319, 1.938, 2.34], [9.506, 1.543, 4.087], [0.352, 4.463, 3.888], [7.284, 10.224, 5.795], [5.399, 5.686, 4.046], [10.009, 1.438, 9.913], [8.375, 9.183, 8.558], [1.597, 5.558, 7.117], [2.992, 7.712, 8.376], [1.458, 9.769, 3.753], [3.18, 2.745, 6.758], [4.975, 9.093, 8.833], [6.537, 2.688, 7.42], [7.999, 5.07, 5.759]], "O": [[7.981, 0.345, 4.24], [0.707, 0.085, 7.971], [1.382, 7.132, 8.475], [6.8, 2.406, 9.128], [3.963, 6.872, 4.717], [4.834, 3.644, 7.302], [9.668, 4.619, 5.335], [10.188, 5.985, 0.212], [5.768, 0.032, 9.756], [3.401, 5.77, 1.106], [1.539, 6.555, 5.694], [4.438, 4.595, 3.114], [3.578, 2.105, 5.223], [2.611, 0.804, 3.111], [6.525, 4.821, 4.964], [9.839, 1.667, 5.968], [4.192, 8.422, 7.243], [6.751, 8.448, 8.25], [0.616, 2.764, 3.771], [9.926, 2.54, 8.558], [5.97, 6.854, 1.017], [0.819, 9.751, 5.396], [0.195, 0.482, 2.957], [6.448, 1.157, 6.64], [10.242, 5.298, 7.925], [5.106, 5.091, 9.504], [1.367, 0.911, 10.224], [8.463, 0.354, 9.628], [8.395, 7.161, 1.815], [2.904, 1.625, 8.045], [1.974, 5.401, 3.437], [5.332, 1.096, 3.416], [9.216, 7.782, 8.955], [1.874, 8.088, 3.477], [3.804, 9.763, 4.81], [6.795, 9.227, 2.058], [8.28, 2.703, 3.434], [4.283, 7.551, 9.62], [6.337, 8.595, 5.784], [3.037, 9.482, 9.039], [7.902, 4.679, 0.844], [8.118, 6.706, 6.466], [9.655, 4.89, 2.526], [5.733, 6.23, 7.202], [7.969, 3.725, 6.998], [3.278, 5.822, 7.742], [6.285, 7.073, 3.514], [8.747, 9.769, 6.871], [1.709, 3.801, 6.746], [2.349, 3.33, 1.815], [7.177, 1.539, 1.302], [9.902, 2.349, 1.136]], "Si": [[10.258, 0.161, 6.527], [6.926, 1.095, 10.007], [2.317, 6.822, 4.332], [2.103, 0.499, 8.83], [3.08, 4.656, 2.286], [4.755, 5.169, 7.93], [6.859, 7.639, 2.145], [4.703, 6.274, 0.268], [3.921, 0.962, 4.148], [6.791, 7.423, 6.927], [9.024, 5.765, 1.326], [10.23, 6.569, 8.995]], "Ti": [[9.895, 3.439, 7.079], [8.362, 3.128, 1.75]]}}, "run_times": ["a learned potential's quench at 7 K/ps in LAMMPS, 4 melts to a run, 4 runs (402 atoms): 3,069 to 3,601 s each on 4 vCPUs (Intel Xeon).", "a learned potential's quench of 6 small cells in LAMMPS (82 atoms): 370 s on 4 vCPUs (AMD EPYC).", "r²SCAN relaxation, 6 runs (82 atoms): 22 to 53 s each on 16 vCPUs (AMD EPYC).", "r²SCAN single point, 6 runs (82 atoms): 7 to 11 s each on 16 vCPUs (AMD EPYC, Intel Xeon).", "HSE06 single point, 6 runs (82 atoms): 18 to 30 s each on 16 vCPUs (AMD EPYC, Intel Xeon)."]}